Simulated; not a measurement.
{"material": "P4/nmm TmOI(001) on Pmc2₁ ScAlN₂(010) [wurtzite (10-10)]", "family": "junctions of semiconductors and insulators", "design": {"substrate": "ScAlN2", "film": "TmOI", "fit": 1}, "method": "One abrupt interface between two stoichiometric slabs in vacuum, at 0 K, with the film strained to the substrate. Indices are on the axes of each space group's standard setting. Each crystal was relaxed beforehand in r²SCAN+rVV10 in VASP. The learned potential PET-MAD ranked its faces and endings, and with D3 chose the arrangement, and but for magnetic metals and some other magnets set the film's thinning and inner displacements and each slab's far face, which DFT holds as they are. r²SCAN+rVV10 in our DFT code (PAW, 480 eV, dipole correction) relaxed up to 6 Å on each side of the interface, and the same atoms of each slab alone, for up to three pairs of endings. The values are those of the pair with the highest work of separation less the cost of its two cuts, which is the potential's less what the bare slabs gain in DFT. Band edges are those of the unstrained bulk crystals in HSE06, plus any spin–orbit shift from r²SCAN in VASP, lined up by the atoms' potentials in each slab's middle, and followed to the interface along any field there.", "check_against_measurements": {"summary": "The valence offsets were compared with published measurements on 103 pairs, whatever face was measured, and the conduction offsets on 40, many of them derived from measured gaps. They were 0.91 and 0.93 eV off (root mean square). Half of the valence offsets were within 0.38 eV, but 19 missed by over 1 eV, and the worst by 3.9 eV. Sorted afterwards, those with a face that is said to be made neutral by a partly filled plane, or with a warning of a field, did no better than predicting no change, and those with a gap of over 6 eV were about 1.2 eV off. The work and the dipole are unchecked. About a fifth of the library was added after this comparison: most of its magnets, ordered alloys and semimetals, every crystal of over 24 atoms, and those with Pr, Nd or a noble gas.", "properties": {"valence offset": {"bar": "missed, with a mean error in a change of 0.92 eV, against a bar of 0.35 and 1.76 for predicting no change", "least_change_taken_as_resolved": "0.95 eV"}, "conduction offset": {"bar": "missed, with a mean error in a change of 0.70 eV, against a bar of 0.35 and 1.42 for predicting no change", "least_change_taken_as_resolved": "0.95 eV"}}}, "known_limit": "Where our DFT code holds a lanthanide's 4f shell in the core, it uses pslibrary's PAW files with an added f projector. That projector was set by agreement with VASP, so a repeat in VASP isn't wholly independent.", "warnings": ["Under this face, ScAlN₂'s ordered cell has planes with unlike shares of Sc and Al, where a random alloy's are alike. So its bare levels and the values belong to this ordering and ending, and needn't be the alloy's.", "The 4f electrons of Tm are held in the core, as for a trivalent atom, by pslibrary's PAW files with an added f projector that was set by agreement with VASP.", "ScAlN₂ is a small ordered cell, which stands for a crystal whose mixed atoms are usually disordered. Its gap and band edges may differ from a random one's by a few tenths of an eV.", "Nothing tests how far the two crystals would react in time, or whether this interface could be grown. Other faces, endings or oxygen contents can give very different values."], "substrate": {"formula": "ScAlN2", "space_group": "Pmc2_1", "lattice_lengths_A": [3.322, 5.916, 4.934], "face": "(010)", "cells_in_the_ending": 1, "outer_planes_before_relaxing": "ScN, AlN at 1.0 Å, AlN at 2.8 Å", "on_the_relaxed_bare_face": "each element's outermost atom lies at a depth of 0.0 Å for Sc, 0.0 Å for N and 0.9 Å for Al", "hse06_gap_eV": 4.21, "r2scan_rvv10_gap_without_spin_orbit_coupling_eV": 3.37, "spin_orbit_coupling_included": false, "bare_ionisation_energy_eV": 4.51, "bare_electron_affinity_eV": 0.3}, "film": {"formula": "TmOI", "space_group": "P4/nmm", "lattice_lengths_A": [3.853, 3.853, 9.14], "face": "(001)", "cells_in_the_ending": 1, "outer_planes_before_relaxing": "I, Tm at 1.9 Å, O₂ at 3.0 Å", "on_the_relaxed_bare_face": "each element's outermost atom lies at a depth of 0.0 Å for I, 1.9 Å for Tm and 3.0 Å for O", "note": "The lattice lengths are the unstrained crystal's, and the bare levels the strained film's.", "hse06_gap_eV": 4.01, "r2scan_rvv10_gap_without_spin_orbit_coupling_eV": 3.72, "spin_orbit_coupling_included": true, "bare_ionisation_energy_eV": 6.18, "bare_electron_affinity_eV": 2.17}, "fit": "6 cells of TmOI(001) on 5 of ScAlN₂(010), with [120] along [201], in 81.9 Å² and 232 atoms; the film is strained by −3.6% and −4.5% in the plane and +4.2% along its normal", "values": {"valence_offset_eV": -2.09, "conduction_offset_eV": -2.29, "work_of_separation_J_per_m2": 0.4, "shortest_distance_across_A": 3.14, "interface_dipole_eV": -0.42, "alignment": "staggered (type II), with the lower conduction edge in TmOI and the higher valence edge in ScAlN₂"}, "standard_errors": {}, "definitions": {"valence_offset_eV": "The film's valence edge less the substrate's.", "conduction_offset_eV": "The film's conduction edge less the substrate's.", "work_of_separation_J_per_m2": "The energy to part the interface into two relaxed slabs, with the film still strained.", "shortest_distance_across_A": "The shortest distance between an atom of the substrate and one of the film.", "interface_dipole_eV": "How far joining raises the film's levels against the substrate's, from where a common vacuum level puts them."}, "search": ["the learned potential PET-MAD, with D3's dispersion, relaxed 32 placings, and has a work of separation of 0.56 J/m² for this one", "ScAlN₂ ends, before relaxing and in one cell of its face, in ScN, AlN at 1.0 Å, AlN at 2.8 Å", "TmOI ends, before relaxing and in one cell of its face, in I, Tm at 1.9 Å, O₂ at 3.0 Å", "ScAlN₂'s indices are on its ordered cell's axes, and its (010) is the (10-10) face of its parent wurtzite", "the potential has no spin, and was given Y in place of Tm"], "other_endings": [], "bonding": "shortest distance across 3.14 Å (I–Sc, the film's atom first); contacts within 1.17 times their covalent radii and 0.7 Å of both atoms' shortest: I–Sc 6.1 per nm² at 3.14–3.58 Å", "structure": {"cell_A": [[-6.643, 4.934, 0.0], [-3.322, -9.868, 0.0], [0.0, 0.0, 53.76]], "symbols": "Sc N Al N N Al N Sc Sc N Al N N Al N Sc Sc N Al N N Al N Sc Sc N Al N N Al N Sc Sc N Al N N Al N Sc Sc N Al N N Al N Sc Sc N Al N N Al N Sc Sc N Al N N Al N Sc Sc N Al N N Al N Sc Sc N Al N N Al N Sc Sc N Al N N Al N Sc Sc N Al N N Al N Sc Sc N Al N N Al N Sc Sc N Al N N Al N Sc Sc N Al N N Al N Sc Sc N Al N N Al N Sc Sc N Al N N Al N Sc Sc N Al N N Al N Sc Sc N Al N N Al N Sc Sc N Al N N Al N Sc I Tm O O Tm I I Tm O O Tm I I Tm O O Tm I I Tm O O Tm I I Tm O O Tm I I Tm O O Tm I I Tm O O Tm I I Tm O O Tm I I Tm O O Tm I I Tm O O Tm I I Tm O O Tm I I Tm O O Tm I", "substrate_atoms": 160, "positions_from_the_learned_potential_A": [[-6.65, -4.96, 6.72], [-6.65, -2.07, 6.75], [-4.99, -2.5, 7.58], [-4.99, -4.42, 7.73], [-4.99, -1.96, 9.4], [-4.99, -0.09, 9.52], [-6.65, -4.63, 10.42], [-6.65, -2.46, 10.47], [-6.64, -4.93, 12.54], [-6.64, -2.16, 12.59], [-4.98, -2.56, 13.51], [-4.98, -4.44, 13.63], [-4.98, -1.97, 15.28], [-4.98, -0.09, 15.4], [-6.64, -4.63, 16.33], [-6.64, -2.46, 16.38], [-6.64, -4.93, 18.45], [-6.64, -2.16, 18.5], [-4.98, -2.56, 19.43], [-4.98, -4.44, 19.55], [-4.98, -1.97, 21.2], [-4.98, -0.09, 21.32], [-6.64, -4.63, 22.25], [-6.64, -2.46, 22.29], [-6.65, -4.93, 24.36], [-6.65, -2.16, 24.41], [-4.99, -2.55, 25.33], [-4.98, -4.43, 25.4], [-4.99, -1.96, 27.11], [-4.98, -0.04, 27.24], [-6.65, -4.54, 28.01], [-6.65, -2.51, 28.16], [-6.65, -0.03, 6.72], [-6.65, 2.86, 6.75], [-4.99, 2.43, 7.58], [-4.99, 0.51, 7.73], [-4.99, 2.97, 9.4], [-8.31, -5.02, 9.52], [-6.65, 0.31, 10.42], [-6.65, 2.47, 10.47], [-6.64, 0.0, 12.54], [-6.64, 2.77, 12.59], [-4.98, 2.38, 13.51], [-4.98, 0.5, 13.63], [-4.98, 2.96, 15.28], [-8.3, -5.03, 15.4], [-6.64, 0.31, 16.33], [-6.64, 2.47, 16.38], [-6.64, 0.0, 18.45], [-6.64, 2.77, 18.5], [-4.98, 2.38, 19.43], [-4.98, 0.5, 19.55], [-4.98, 2.96, 21.2], [-8.3, -5.03, 21.32], [-6.64, 0.31, 22.25], [-6.64, 2.47, 22.29], [-6.65, 0.01, 24.36], [-6.64, 2.77, 24.41], [-4.99, 2.38, 25.35], [-4.99, 0.5, 25.43], [-5.01, 2.98, 27.13], [-8.33, -4.96, 27.23], [-6.65, 0.4, 28.05], [-6.64, 2.42, 28.2], [-3.33, -4.96, 6.72], [-3.33, -2.07, 6.75], [-1.67, -2.5, 7.58], [-1.67, -4.42, 7.73], [-1.67, -1.96, 9.4], [-1.67, -0.09, 9.52], [-3.33, -4.63, 10.42], [-3.33, -2.46, 10.47], [-3.32, -4.93, 12.54], [-3.32, -2.16, 12.59], [-1.66, -2.56, 13.51], [-1.66, -4.44, 13.63], [-1.66, -1.97, 15.28], [-1.66, -0.09, 15.4], [-3.32, -4.63, 16.33], [-3.32, -2.46, 16.38], [-3.32, -4.93, 18.45], [-3.32, -2.16, 18.5], [-1.66, -2.56, 19.43], [-1.66, -4.44, 19.55], [-1.66, -1.97, 21.2], [-1.66, -0.09, 21.32], [-3.32, -4.63, 22.25], [-3.32, -2.46, 22.29], [-3.32, -4.93, 24.36], [-3.32, -2.16, 24.41], [-1.66, -2.55, 25.34], [-1.66, -4.42, 25.42], [-1.64, -1.95, 27.14], [-1.66, -0.02, 27.24], [-3.33, -4.55, 28.04], [-3.33, -2.51, 28.13], [-3.33, -0.03, 6.72], [-6.65, -7.01, 6.75], [-4.99, -7.44, 7.58], [-1.67, 0.51, 7.73], [-4.99, -6.9, 9.4], [-4.99, -5.02, 9.52], [-3.33, 0.31, 10.42], [-6.65, -7.4, 10.47], [-3.32, 0.0, 12.54], [-6.64, -7.09, 12.59], [-4.98, -7.49, 13.51], [-1.66, 0.5, 13.63], [-4.98, -6.9, 15.28], [-4.98, -5.03, 15.4], [-3.32, 0.31, 16.33], [-6.64, -7.4, 16.38], [-3.32, 0.0, 18.45], [-6.64, -7.09, 18.5], [-4.98, -7.49, 19.43], [-1.66, 0.5, 19.55], [-4.98, -6.9, 21.2], [-4.98, -5.03, 21.32], [-3.32, 0.31, 22.25], [-6.64, -7.4, 22.29], [-3.33, 0.01, 24.36], [-6.65, -7.1, 24.41], [-4.99, -7.5, 25.32], [-1.66, 0.49, 25.42], [-5.0, -6.88, 27.09], [-4.99, -4.97, 27.21], [-3.32, 0.42, 28.05], [-3.32, 2.45, 28.16], [-6.65, 4.9, 6.72], [-3.33, -7.01, 6.75], [-8.31, -2.5, 7.58], [-8.31, -4.42, 7.73], [-8.31, -1.96, 9.4], [-8.31, -0.09, 9.52], [-3.33, -9.56, 10.42], [-3.33, -7.4, 10.47], [-3.32, -9.86, 12.54], [-3.32, -7.09, 12.59], [-8.3, -2.56, 13.51], [-8.3, -4.44, 13.63], [-8.3, -1.97, 15.28], [-8.3, -0.09, 15.4], [-3.32, -9.56, 16.33], [-3.32, -7.4, 16.38], [-3.32, -9.86, 18.45], [-3.32, -7.09, 18.5], [-8.3, -2.56, 19.43], [-8.3, -4.44, 19.55], [-8.3, -1.97, 21.2], [-8.3, -0.09, 21.32], [-3.32, -9.56, 22.25], [-3.32, -7.4, 22.29], [-0.0, -0.0, 24.36], [-3.32, -7.1, 24.41], [-8.31, -2.56, 25.33], [-8.31, -4.44, 25.41], [-8.3, -1.95, 27.11], [-8.3, -0.04, 27.23], [-3.32, -9.39, 28.04], [-3.34, -7.36, 28.15], [-6.0, -1.21, 47.04], [-5.17, 1.25, 45.09], [-4.34, -0.39, 43.91], [-6.83, 0.43, 43.92], [-6.01, -1.21, 42.74], [-5.17, 1.26, 40.8], [-6.0, -1.21, 37.41], [-5.17, 1.25, 35.48], [-4.34, -0.39, 34.27], [-6.83, 0.43, 34.32], [-6.03, -1.21, 33.15], [-5.15, 1.28, 31.16], [-7.66, -6.15, 47.04], [-6.83, -3.68, 45.09], [-6.0, -5.33, 43.91], [-8.49, -4.5, 43.92], [-7.67, -6.15, 42.74], [-6.84, -3.68, 40.8], [-7.67, -6.15, 37.41], [-6.83, -3.69, 35.47], [-6.01, -5.33, 34.25], [-8.5, -4.5, 34.3], [-7.69, -6.15, 33.14], [-6.86, -3.67, 31.19], [-2.68, -7.79, 47.04], [-1.85, -5.32, 45.09], [-7.66, -2.04, 43.91], [-3.51, -6.15, 43.92], [-2.68, -7.79, 42.74], [-1.85, -5.32, 40.8], [-2.68, -7.79, 37.41], [-1.86, -5.32, 35.48], [-7.67, -2.04, 34.32], [-3.52, -6.15, 34.28], [-2.67, -7.78, 33.14], [-1.82, -5.31, 31.18], [-4.34, -4.5, 47.04], [-3.51, -2.04, 45.09], [-2.68, -3.68, 43.91], [-5.17, -2.86, 43.92], [-4.34, -4.5, 42.74], [-3.51, -2.03, 40.8], [-4.34, -4.5, 37.41], [-3.52, -2.03, 35.47], [-2.69, -3.68, 34.29], [-5.18, -2.86, 34.29], [-4.33, -4.5, 33.13], [-3.54, -2.04, 31.16], [-1.02, -2.86, 47.04], [-0.19, -0.39, 45.09], [-6.0, 2.9, 43.91], [-1.85, -1.21, 43.92], [-1.02, -2.86, 42.74], [-0.19, -0.39, 40.8], [-1.02, -2.86, 37.41], [-0.2, -0.38, 35.48], [-6.0, 2.9, 34.32], [-1.86, -1.21, 34.3], [-1.01, -2.86, 33.15], [-0.22, -0.45, 31.18], [-2.68, 0.43, 47.04], [-5.17, -6.97, 45.09], [-4.34, -8.61, 43.91], [-3.51, 2.08, 43.92], [-2.68, 0.43, 42.74], [-5.17, -6.97, 40.8], [-2.68, 0.43, 37.41], [-5.18, -6.97, 35.46], [-4.34, -8.61, 34.26], [-3.51, 2.08, 34.28], [-2.68, 0.43, 33.13], [-5.12, -6.96, 30.99]], "relaxed_positions_A": [[-6.65, -4.96, 6.72], [-6.65, -2.07, 6.75], [-4.99, -2.5, 7.58], [-4.99, -4.42, 7.73], [-4.99, -1.96, 9.4], [-4.99, -0.09, 9.52], [-6.65, -4.63, 10.42], [-6.65, -2.46, 10.47], [-6.64, -4.93, 12.54], [-6.64, -2.16, 12.59], [-4.98, -2.56, 13.51], [-4.98, -4.44, 13.63], [-4.98, -1.97, 15.28], [-4.98, -0.09, 15.4], [-6.64, -4.63, 16.33], [-6.64, -2.46, 16.38], [-6.64, -4.93, 18.45], [-6.64, -2.16, 18.5], [-4.98, -2.56, 19.43], [-4.98, -4.44, 19.55], [-4.98, -1.97, 21.2], [-4.98, -0.09, 21.32], [-6.64, -4.63, 22.25], [-6.64, -2.46, 22.29], [-6.64, -4.94, 24.36], [-6.65, -2.15, 24.41], [-4.99, -2.56, 25.32], [-4.98, -4.43, 25.43], [-4.99, -1.98, 27.12], [-4.98, -0.05, 27.26], [-6.65, -4.57, 28.05], [-6.65, -2.54, 28.14], [-6.65, -0.03, 6.72], [-6.65, 2.86, 6.75], [-4.99, 2.43, 7.58], [-4.99, 0.51, 7.73], [-4.99, 2.97, 9.4], [-8.31, -5.02, 9.52], [-6.65, 0.31, 10.42], [-6.65, 2.47, 10.47], [-6.64, 0.0, 12.54], [-6.64, 2.77, 12.59], [-4.98, 2.38, 13.51], [-4.98, 0.5, 13.63], [-4.98, 2.96, 15.28], [-8.3, -5.03, 15.4], [-6.64, 0.31, 16.33], [-6.64, 2.47, 16.38], [-6.64, 0.0, 18.45], [-6.64, 2.77, 18.5], [-4.98, 2.38, 19.43], [-4.98, 0.5, 19.55], [-4.98, 2.96, 21.2], [-8.3, -5.03, 21.32], [-6.64, 0.31, 22.25], [-6.64, 2.47, 22.29], [-6.64, 0.01, 24.37], [-6.64, 2.77, 24.41], [-4.99, 2.37, 25.33], [-4.99, 0.49, 25.45], [-5.0, 2.96, 27.13], [-8.32, -4.98, 27.24], [-6.64, 0.38, 28.1], [-6.64, 2.42, 28.17], [-3.33, -4.96, 6.72], [-3.33, -2.07, 6.75], [-1.67, -2.5, 7.58], [-1.67, -4.42, 7.73], [-1.67, -1.96, 9.4], [-1.67, -0.09, 9.52], [-3.33, -4.63, 10.42], [-3.33, -2.46, 10.47], [-3.32, -4.93, 12.54], [-3.32, -2.16, 12.59], [-1.66, -2.56, 13.51], [-1.66, -4.44, 13.63], [-1.66, -1.97, 15.28], [-1.66, -0.09, 15.4], [-3.32, -4.63, 16.33], [-3.32, -2.46, 16.38], [-3.32, -4.93, 18.45], [-3.32, -2.16, 18.5], [-1.66, -2.56, 19.43], [-1.66, -4.44, 19.55], [-1.66, -1.97, 21.2], [-1.66, -0.09, 21.32], [-3.32, -4.63, 22.25], [-3.32, -2.46, 22.29], [-3.32, -4.93, 24.36], [-3.32, -2.15, 24.42], [-1.66, -2.55, 25.33], [-1.66, -4.43, 25.44], [-1.65, -1.96, 27.14], [-1.66, -0.03, 27.26], [-3.33, -4.57, 28.08], [-3.32, -2.53, 28.13], [-3.33, -0.03, 6.72], [-6.65, -7.01, 6.75], [-4.99, -7.44, 7.58], [-1.67, 0.51, 7.73], [-4.99, -6.9, 9.4], [-4.99, -5.02, 9.52], [-3.33, 0.31, 10.42], [-6.65, -7.4, 10.47], [-3.32, 0.0, 12.54], [-6.64, -7.09, 12.59], [-4.98, -7.49, 13.51], [-1.66, 0.5, 13.63], [-4.98, -6.9, 15.28], [-4.98, -5.03, 15.4], [-3.32, 0.31, 16.33], [-6.64, -7.4, 16.38], [-3.32, 0.0, 18.45], [-6.64, -7.09, 18.5], [-4.98, -7.49, 19.43], [-1.66, 0.5, 19.55], [-4.98, -6.9, 21.2], [-4.98, -5.03, 21.32], [-3.32, 0.31, 22.25], [-6.64, -7.4, 22.29], [-3.33, 0.0, 24.37], [-6.65, -7.1, 24.41], [-4.98, -7.51, 25.31], [-1.66, 0.49, 25.44], [-4.99, -6.9, 27.1], [-4.99, -4.99, 27.22], [-3.32, 0.41, 28.09], [-3.32, 2.45, 28.14], [-6.65, 4.9, 6.72], [-3.33, -7.01, 6.75], [-8.31, -2.5, 7.58], [-8.31, -4.42, 7.73], [-8.31, -1.96, 9.4], [-8.31, -0.09, 9.52], [-3.33, -9.56, 10.42], [-3.33, -7.4, 10.47], [-3.32, -9.86, 12.54], [-3.32, -7.09, 12.59], [-8.3, -2.56, 13.51], [-8.3, -4.44, 13.63], [-8.3, -1.97, 15.28], [-8.3, -0.09, 15.4], [-3.32, -9.56, 16.33], [-3.32, -7.4, 16.38], [-3.32, -9.86, 18.45], [-3.32, -7.09, 18.5], [-8.3, -2.56, 19.43], [-8.3, -4.44, 19.55], [-8.3, -1.97, 21.2], [-8.3, -0.09, 21.32], [-3.32, -9.56, 22.25], [-3.32, -7.4, 22.29], [-0.0, -0.0, 24.36], [-3.32, -7.09, 24.41], [-8.31, -2.57, 25.32], [-8.31, -4.44, 25.43], [-8.29, -1.97, 27.12], [-8.29, -0.06, 27.25], [-3.32, -9.42, 28.07], [-3.33, -7.38, 28.14], [-6.0, -1.21, 46.93], [-5.17, 1.26, 44.98], [-4.34, -0.39, 43.8], [-6.84, 0.44, 43.81], [-6.01, -1.21, 42.64], [-5.18, 1.26, 40.7], [-6.01, -1.21, 37.31], [-5.16, 1.25, 35.39], [-4.34, -0.39, 34.24], [-6.83, 0.44, 34.3], [-6.03, -1.21, 33.16], [-5.14, 1.29, 31.21], [-7.66, -6.14, 46.93], [-6.83, -3.68, 44.98], [-6.0, -5.32, 43.8], [-8.5, -4.5, 43.81], [-7.67, -6.14, 42.64], [-6.84, -3.68, 40.7], [-7.67, -6.14, 37.31], [-6.83, -3.69, 35.39], [-6.01, -5.33, 34.23], [-8.5, -4.5, 34.28], [-7.69, -6.15, 33.15], [-6.88, -3.67, 31.24], [-2.68, -7.79, 46.93], [-1.85, -5.32, 44.98], [-7.67, -2.03, 43.8], [-3.51, -6.14, 43.81], [-2.69, -7.79, 42.64], [-1.86, -5.32, 40.7], [-2.69, -7.79, 37.31], [-1.86, -5.31, 35.4], [-7.67, -2.03, 34.3], [-3.52, -6.14, 34.27], [-2.67, -7.78, 33.15], [-1.81, -5.3, 31.24], [-4.34, -4.5, 46.93], [-3.51, -2.03, 44.98], [-2.68, -3.68, 43.8], [-5.17, -2.85, 43.81], [-4.35, -4.5, 42.64], [-3.52, -2.03, 40.7], [-4.35, -4.5, 37.31], [-3.52, -2.03, 35.39], [-2.69, -3.67, 34.26], [-5.18, -2.86, 34.27], [-4.34, -4.5, 33.14], [-3.55, -2.04, 31.22], [-1.02, -2.86, 46.93], [-0.19, -0.39, 44.98], [-6.0, 2.9, 43.8], [-1.85, -1.21, 43.81], [-1.03, -2.85, 42.64], [-0.19, -0.39, 40.7], [-1.02, -2.85, 37.31], [-0.2, -0.38, 35.39], [-6.0, 2.9, 34.3], [-1.86, -1.21, 34.28], [-1.01, -2.85, 33.16], [-0.23, -0.44, 31.25], [-2.68, 0.43, 46.93], [-5.17, -6.97, 44.98], [-4.34, -8.61, 43.8], [-3.51, 2.08, 43.81], [-2.69, 0.44, 42.64], [-5.18, -6.96, 40.7], [-2.69, 0.43, 37.31], [-5.18, -6.96, 35.38], [-4.35, -8.6, 34.25], [-3.51, 2.08, 34.26], [-2.68, 0.43, 33.14], [-5.13, -6.95, 31.13]], "largest_force_eV_per_A": 0.043}, "notes_on_the_results": {"warnings": ["In the slab of TmOI, the elements' potentials have shifted from the bulk's by amounts that differ by 0.39 eV, and their mean places its edges."]}, "run_times": ["structure search with the learned potential PET-MAD and D3 (232 atoms): 322 s on 16 vCPUs (AMD EPYC).", "r²SCAN+rVV10 potentials and edges of a bulk crystal in our DFT code, 2 runs (6 to 8 atoms): 4 to 6 s each on 16 vCPUs (AMD EPYC).", "HSE06 band edges of a bulk crystal in our DFT code (8 atoms): 5 s on 16 vCPUs (AMD EPYC).", "HSE06 band edges of a bulk crystal in our DFT code (6 atoms): 29 s on 16 vCPUs (AMD EPYC).", "r²SCAN+rVV10 relaxation of a slab in our DFT code, 3 runs (72 to 232 atoms): 106 to 776 s each on 16 vCPUs (Intel Xeon).", "r²SCAN+rVV10 single point of a slab in our DFT code, 3 runs (72 to 232 atoms): 27 to 1,191 s each on 16 vCPUs (Intel Xeon)."]}